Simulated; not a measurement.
{"formula": "Ra2AlCmO5", "space_group": "P2_1/m", "property": "altermagnetism and spin splitting", "method": {"name": "r²SCAN", "program": "dft", "known_error": "Its classing of a given order agreed with a second analysis for all 137 antiferromagnets in our tests, so it is as sure as the calculated order and structure."}, "notes": ["These values belong to the calculated collinear order, which may well not be the real one, and another order would have others.", "The values leave out spin–orbit coupling.", "The remaining notes are on the crystal's structure and ground state.", "Nearly all the compounds of Cm and Ra from which the hull is built are copies of like elements' compounds, so a missing competing phase is likelier than usual.", "The gap in r²SCAN is typically 20 to 30% too narrow, by our tests.", "With spin–orbit coupling a gap in r²SCAN is usually too narrow, so it needn't be nearer the real one than the gap without.", "r²SCAN can choose the wrong magnetic order, or give one to a crystal that really has none."], "values": {"is_altermagnet": false, "largest_spin_moment_within_a_sphere_μB": 6.28}, "structure": {"cell": {"a": 7.445, "b": 6.223, "c": 7.625, "beta": 117.72}, "sites": [["Ra", "2e", 0.1652, 0.25, 0.3655], ["Ra", "2e", 0.6257, 0.25, 0.8836], ["Al", "2e", 0.6669, 0.25, 0.3375], ["Cm", "2e", 0.1065, 0.25, 0.8527], ["O", "2a", 0, 0, 0], ["O", "2e", 0.4027, 0.25, 0.1733], ["O", "2e", 0.7457, 0.25, 0.5946], ["O", "4f", 0.2349, 0.5185, 0.7254]], "relaxed_in": "r²SCAN", "starting_structure": "a guess, made by putting other elements into another crystal's structure, with its cell estimated from like compounds, by learned potentials and a fit to DFT's volumes"}, "ground_state": {"method": "r²SCAN", "program": "dft", "energy_above_hull_meV_per_atom": 0, "magnetic_order": "antiferromagnetic"}, "notes_on_the_results": {"notes": ["In the calculated order, spins are opposed in all of the Cm–Cm pairs at 4.53 Å and in all at 5.76 Å. The real crystal's pattern can be another.", "It isn't an altermagnet, since an inversion takes one spin's atoms to the other's, which makes the two spins' bands the same at every k-point. None of the orders that were searched is one.", "The remaining notes are on the crystal's structure and ground state.", "The crystal's relaxation began in space group P2_1 with 18 atoms in the primitive cell, and ended within 0.03 Å of the higher symmetry of space group P2_1/m."]}}